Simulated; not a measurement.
{"film": "amorphous In–Ga–Zn oxide (In:Ga:Zn = 1:4:1)", "defect": "an added N₂ molecule", "series": "N₂ molecules in amorphous In–Ga–Zn oxide (In:Ga:Zn = 1:4:1), from site to site", "method": "Plane-wave PAW DFT in our DFT code, at the one k-point (¼, ¼, ¼) and at the film's own fixed lattice. r²SCAN found the structures, with the middle of a smooth cutoff at 330 eV in the searches and then at 540 eV. HSE06, DD-PBE0 and HISS are single points at those structures, at 510 eV. DD-PBE0 has 1/ε∞ = 0.294 of exact exchange, by the film's calculated ε∞, and HISS is a double range-separated hybrid. An even number of electrons was relaxed without spin, and then tested for a lower magnetic state in r²SCAN, but not in the hybrids. \"HSE06, relaxed\" is no single point, but has each structure converged again in HSE06. At each charge DFT relaxed starting structures about the site. Where a first round of those gave a form of the wanted sort, with an even number of electrons, a learned potential proposed more. The lowest form of that sort was taken, which needn't be the lowest in the cell. Where hops were searched, it then settled, step by step, into any lower minimum that it reaches with its charge kept, either over less than 0.2 eV or, if that minimum is no hop away, by a way no higher than its lowest hop. The film wasn't annealed about it. Only whole, neutral N₂ was searched. The first starts lay within about 3.5 Å of the chosen O, and were followed wherever they relaxed to. No dispersion correction was added, which would lower a molecule's energy in the film. Its turning and rattling are treated as harmonic vibrations, which is crude in a wide void. A formation energy counts from the free molecule at rest. The edges are from a 2×2×2 mesh through Γ. Electrons that spread over more than a quarter of the atoms are the band's, and give no value. Atoms' charges and spins, lengths and harmonic wavenumbers are r²SCAN's, the last with all but the defect's own atoms held. A free energy adds the ideal gases, those atoms' modes and an O₂'s spin states, less the chosen O's three modes for each O of the film that those atoms include or replace, and no other change in the film's vibrations or edges. To see whether the glass itself had relaxed, each of r²SCAN's forms was undone and relaxed, which can miss a gain. A form one hop away wasn't, and may include one. It's the end of a hop that was recorded, and others may end lower. In, Ga and Zn count as bonded to O, F or N within 2.65, 2.35 and 2.5 Å, and to Cl within 0.35 more. Two anions are bonded within 2.1 Å, or 2.3 with Cl. A metal's count of O leaves out an added O₂. Its bond to O is broken or made if it passes that length by 0.15 Å on both sides. Coordinates are in Å from the middle of the defect's anions, or from the O that has most of a lone hole, as are a form's distances to the chosen site and to other forms. The film's change leaves out any atom that is added or taken out, with its bonds.", "film's_making": "The film is modelled by 8 cubic, periodic and stoichiometric cells of 174 atoms, with no surface and no hydrogen of their own. A learned potential cooled each from a melt, at 10 K/ps from 1,900 to 700 K, at no pressure. r²SCAN relaxed the cells to zero pressure, though a cube keeps a shear stress of about 1 GPa, and aged them: it put a vacancy (neutral, and +2) or a proton at each O, or a hydride beside each metal atom, relaxed, undid that and relaxed again, and kept any form that was over 0.04 eV lower with no O–O or metal–metal bond. A wider search can still find lower ones. A sputtered or ALD film isn't made so, and its structure may differ.", "known_errors": "At 30 sites of ten such defects in three compositions, r²SCAN's search was repeated with up to twice the starts and other random shakes. Of their 55 forms, 51 kept their energy within 0.05 eV. The other four differed by 0.3 to 0.5 eV (20 to 35% of r²SCAN's mean gap), two each way, so a search can miss a lower form. In cells four times as large, relaxed again in r²SCAN at the lower cutoff and with no new search, 55 formation energies moved by 0.13 eV, and 39 levels by 0.12 (root mean squares; both about 9% of that gap). Those of charged added O, of two holes and of two trapped electrons moved by up to 0.5. At the same structures, 16 r²SCAN levels differed in VASP by 0.04 eV, and 47 formation energies by 0.08 (root mean squares; 3 and 6% of that gap).", "lab_check": "No energy or level of this defect in an amorphous film was compared with a measurement, so those and their trends with composition are unchecked.", "cell": {"atoms": "In12 Ga48 Zn12 O102", "side_Å": 13.08, "film's_density_g/cm³": 5.53}, "site": "cell 6, site 122, an O that was chosen beside its cell's widest void", "cell's_gap_eV": {"r²SCAN": 1.68, "HSE06": 2.82, "DD-PBE0": 3.96, "HISS": 3.75, "HSE06, relaxed": 2.9}, "charges": [{"charge": "0", "starting_structures": "27", "it_is": "an N₂ molecule", "bonds": ["N–N at 1.093 Å"], "its_anions": [{"atom": "N", "its_metals_(and_how_many_O_each_has)": "none", "Bader_charge_e": -0.01}, {"atom": "N", "its_metals_(and_how_many_O_each_has)": "none", "Bader_charge_e": -0.04}], "from_the_chosen_site_Å": 2.43, "film's_change": {"furthest_move": "O by 0.38 Å"}, "atoms_within_3.5_Å_xyz": "N 0.13 -0.52 0.10; N -0.13 0.52 -0.10; O 1.55 0.64 2.21; O -1.44 -1.58 -1.79; O 2.65 1.16 -0.59; O -2.79 0.51 1.17; Ga 2.90 0.25 0.99; O -0.36 0.79 -2.96; O -1.65 -2.65 1.09; Ga -0.37 -1.00 -3.15; O -0.79 2.46 2.12; O 2.72 -1.54 1.46; O 2.63 -1.69 -1.53; Ga -0.79 3.35 0.49", "its_own_atoms'_wavenumbers_cm⁻¹": [2414, 220, 190, 176, 132, 84], "formation_energy_eV": {"r²SCAN": 0.42, "HSE06": 0.72, "DD-PBE0": 0.68, "HISS": 0.58, "HSE06, relaxed": 0.72}, "to_add_for_a_free_energy_eV": {"against": "1 bar of N₂", "100 °C": 0.57}}], "note_on_the_runs": "A run of rough relaxations has up to four, with the time of all and the steps of the longest.", "run_times": ["rough r²SCAN relaxations of a search, in our DFT code, 9 runs (174 to 176 atoms): 77 to 927 s each on 4 vCPUs (AMD EPYC, Intel Xeon).", "relaxations with a learned potential, and not DFT (176 atoms): 6 s on one shared H100.", "r²SCAN relaxation and single point, in our DFT code, 2 runs (174 to 176 atoms): 248 to 720 s each on 8 vCPUs (AMD EPYC, Intel Xeon).", "single points in HSE06, DD-PBE0, HISS, with the search for lower states, in our DFT code (176 atoms): 41 s on one H100.", "HSE06 relaxation and single point, in our DFT code (176 atoms): 28 s on one H100.", "r²SCAN force constants by finite differences, in our DFT code, 2 runs (174 to 176 atoms): 294 to 555 s each on 8 vCPUs (AMD EPYC).", "the molecule N₂ in each method, with its modes, in our DFT code (2 atoms): 301 s on 8 vCPUs (Intel Xeon).", "single points in HSE06, DD-PBE0, HISS, with the search for lower states, in our DFT code (174 atoms): 970 s on 16 vCPUs (AMD EPYC).", "HSE06 relaxation and single point, in our DFT code (174 atoms): 1,206 s on 16 vCPUs (Intel Xeon).", "single points in r²SCAN, HSE06, DD-PBE0, HISS, with the search for lower states, in our DFT code (174 atoms): 3,591 s on 32 vCPUs (AMD EPYC).", "single points in HSE06, with the search for lower states, in our DFT code (174 atoms): 40 s on one H100."]}